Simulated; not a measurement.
{"reaction": "ReCl5 + AlH(CH3)2 → ReHCl4 + Al(CH3)2Cl", "what": "Exchange of ligands in the gas: Cl on Re changes places with H on the Al of AlH(CH3)2.", "about": "One reaction of two uncharged molecules in the gas. The first is a precursor for atomic layer or chemical vapour deposition, a fragment of one or the product of its earlier exchanges, and the other a co-reactant, etchant, by-product or radical that it may meet. Such reactions run where doses overlap, and are only analogues of those on a surface. The reaction was listed by rule, so the same pair may react faster in another way, and its molecules may never have been made. Each is taken as a monomer, though some, such as BH3 and many of Al's, dimerise. Formulas show which atoms are joined, and no multiple bonds.", "method": {"program": "PySCF 2.15.1, in Gaussian basis sets with density fitting. Elements beyond Kr have scalar-relativistic core potentials, and lighter ones no relativity.", "search": "The learned potential OrbMol-v2 searched each molecule's shapes, conformers and spins. It sought the path from random guesses with the bonds half made, and by drawing the free molecules together, and followed each saddle down on both sides. Isomers of one complex are taken to interconvert freely.", "structures": "The lowest few forms of each molecule and the lowest path's saddles were relaxed in ωB97X-D3(BJ), in def2-TZVP with def2-SVP on C and H. So were that path's intermediates, and the reactants' complex and the deepest one where the potential binds them by over 34 kJ/mol, in one whole spin. That functional also gave the harmonic vibrations (by finite differences), the dipoles, the Mayer bond orders and the Hirshfeld charges, whose free atoms are spherical, spin-restricted Hartree–Fock ones. A structure that is marked as repeated is ωB97X-V's instead, as are its vibrations.", "energies": "Single points on those structures in def2-TZVPD, with no counterpoise correction. ωB97M-V is the main method, and each molecule has the spin that is lowest in it. Open shells are unrestricted, and so is a singlet saddle, pair's complex or molecule with a partly filled d shell, where ωB97X-D3(BJ) finds that lower. Those states were tested for stability only in that functional, from which the others start. The d⁰ molecules of Cr, Ru and Os were tested too, unless a doubt says otherwise, but are taken as open shells only where all four functionals prefer that by 8 kJ/mol or more, since exact exchange favours it. Other singlet molecules are restricted and untested. r²SCAN has no exact exchange, and usually puts barriers too low. Spin–orbit coupling is left out, but for the levels of free O, OH and halogen atoms, which are from separate first-order PBE0 runs in our DFT code.", "CCSD(T)": "On restricted Hartree–Fock orbitals with a frozen core, in def2-TZVPP, plus MP2's change on going to def2-QZVPP. It isn't extrapolated to a complete basis. Transition metals' outer s and p shells, and the d shells of Ga to Br and In to I, are correlated in these valence bases with no counterpoise correction, which overbinds their saddles and complexes (by up to 26 kJ/mol, or 39%, in a few tests in MP2).", "thermal_terms": "Ideal gases at 1 bar, of rigid rotors with unscaled harmonic vibrations, each in one conformer. The entropy of modes under about 100 cm⁻¹ is damped by Grimme's formula. All the methods share these terms.", "rates": "Transition-state theory from the free reactants over each saddle, with Eckart's tunnelling. That is in series with their meeting, as hard spheres 5 Å across, and with the products' parting, by detailed balance with such a meeting (or for a single product, with its falling apart at kT/h). They're forward rates, in the limit of high pressure, with any complex in a steady state. An error of 10 kJ/mol changes one eightfold at 300 °C. The shared entropies' error can be tenfold too, and isn't in the spread."}, "known_errors": ["Against measurements on small molecules, ωB97M-V missed three of our five marks. Its reaction enthalpies are off by 7 kJ/mol on average (8%) in 27 cases with no transition metal, which passed, and by 20 (24%) in 14 with one, which missed. Its 16 rates of abstraction are off threefold on average, which passed. Its 12 other rates are off twentyfold, and their changes between like cases by 106%, which missed. The worst are its only two of transition metals: Ti(NMe2)4 with NH3 is ten million times too slow, for no known reason, and Fe(CO)4 with H2, which changes spin, 20,000 times too fast. Its 20 activation energies are off by 7 kJ/mol (42%), which missed. In that order CCSD(T), which lacks that Ti case, is off by 6%, 16%, elevenfold, eightfold and 21%. Four more cases have no calculated rate. Nearly all the rates are of silanes and germanes, and none is of Mo, W, Ru, Rh or Ir, nor of an exchange between centres, a silylation, an addition to an oxo or a transfer of O.", "In 47 random cases with a rate, most of them small, a separate search from other random starts gave one over ten times higher in 1 (2%), by 300,000 times, and over ten times lower in 2.", "DFT refines only the potential's lowest saddle for a stage, unless that fails. "], "molecules": {"ReCl5": {"spin": "triplet", "other_spins_over_it_kJ_mol": {"singlet, as one determinant that mixes spins (⟨S²⟩ is 1.00 in ωB97M-V), so the pure spin's gap can be twice this": {"ωB97M-V": 32.3, "PW6B95-D3(BJ)": 27.5, "PBE0-D3(BJ)": 29.9, "r²SCAN-D4": 32.7}}, "reacting_bonds": ["Re–Cl 2.29 Å, order 1.04"], "charges_e": ["Re +0.46"], "dipole_D": 0.01, "symmetry_number": 6}, "AlH(CH3)2": {"spin": "singlet", "reacting_bonds": ["Al–H 1.59 Å, order 0.94"], "charges_e": ["Al +0.55"], "dipole_D": 0.75, "symmetry_number": 2}, "ReHCl4": {"spin": "triplet", "other_spins_over_it_kJ_mol": {"singlet, as one determinant that mixes spins (⟨S²⟩ is 1.00 in ωB97M-V), so the pure spin's gap can be twice this": {"ωB97M-V": 31.5, "PW6B95-D3(BJ)": 27.7, "PBE0-D3(BJ)": 29.8, "r²SCAN-D4": 33.3}}, "reacting_bonds": ["Re–H 1.63 Å, order 0.94"], "charges_e": ["Re +0.43"], "dipole_D": 0.05, "symmetry_number": 2}, "Al(CH3)2Cl": {"spin": "singlet", "reacting_bonds": ["Al–Cl 2.11 Å, order 1.14"], "charges_e": ["Al +0.58"], "dipole_D": 2.18, "symmetry_number": 2}}, "reaction_enthalpy_at_298_K_kJ_mol": {"ωB97M-V": -117.8, "PW6B95-D3(BJ)": -107.3, "PBE0-D3(BJ)": -109.5, "r²SCAN-D4": -106.5, "CCSD(T)": -112.8, "range": "11.3 kJ/mol, 10% of their mean size", "signs": "agree"}, "of_which_zero_point_kJ_mol": 4.9, "reaction_entropy_at_298_K_J_mol_K": 18.6, "ωB97M-V_reaction_free_energy_at_1_bar_kJ_mol": {"100 °C": -124.7, "200 °C": -126.3, "300 °C": -127.9, "400 °C": -129.4}, "paths": [{"whole_spin": "triplet", "tries": 64, "path": "The lowest found. A lower one may exist.", "stages": [{"repeated": "So it was repeated in ωB97X-V, which gave any structure and vibrations here.", "no_barrier": "On the potential the free reactants can fall together into the products' complex with no barrier. ωB97X-V single points at 24 places on that approach, from -3 to -233 kJ/mol over those molecules in their lowest spins (with the zero of the first run), show none over 4 kJ/mol, though one between two of them wouldn't show, and that functional and basis tend to bind more than ωB97M-V does."}], "lowest_complexes_found": [{"what": "the products' complex", "enthalpy_over_the_free_reactants_at_298_K_kJ_mol": {"ωB97M-V": -227.3, "PW6B95-D3(BJ)": -214.7, "PBE0-D3(BJ)": -215.8, "r²SCAN-D4": -210.4, "range": "16.9 kJ/mol, 8% of their mean size", "signs": "agree"}, "entropy_at_298_K_J_mol_K": -169.6, "parting": ["Re–Cl 2.48 Å, order 0.58", "Al–H 2.96 Å, order 0.00"], "forming": ["Re–H 1.63 Å, order 0.92", "Al–Cl 2.31 Å, order 0.61"], "other_bonds_between_the_two": ["Cl–Al 2.31 Å, order 0.61"], "charge_on_the_first_reactants_atoms_e": -0.04, "spin_on_them": 2.0}, {"what": "an intermediate with both the old and the new bonds, off the path that was found", "enthalpy_over_the_free_reactants_at_298_K_kJ_mol": {"ωB97M-V": -164.8, "PW6B95-D3(BJ)": -165.7, "PBE0-D3(BJ)": -165.3, "r²SCAN-D4": -165.7, "range": "0.9 kJ/mol, 1% of their mean size", "signs": "agree"}, "entropy_at_298_K_J_mol_K": -174.3, "parting": ["Re–Cl 2.47 Å, order 0.54", "Al–H 1.82 Å, order 0.27"], "forming": ["Re–H 1.75 Å, order 0.61", "Al–Cl 2.27 Å, order 0.68"], "other_bonds_between_the_two": ["Re–Al 2.97 Å, order 0.18"], "charge_on_the_first_reactants_atoms_e": -0.03, "spin_on_them": 1.98}]}], "rates": {"no_saddle": "The methods enter only by the reaction's free energy, so their agreement says nothing of the rate's error.", "°C": [100, 200, 300, 400], "log10_rate_constant_cm3_per_molecule_and_s": {"hard spheres": [-9.5, -9.5, -9.4, -9.4]}, "ωB97M-V_log10_chance_per_collision": [0.0, 0.0, 0.0, 0.0], "ωB97M-V_limited_at_300_°C_by": "the reactants' meeting, so this is only a ceiling, and the need to line up can make the real rate far lower"}, "doubts": ["An open 5d shell has strong spin–orbit coupling, which is left out, and can move these energies by tens of kJ/mol."], "run_times": ["search over shapes, conformers and spins, with the learned potential OrbMol-v2, 4 runs (6 to 10 atoms): 15 to 32 s each on 4 vCPUs (AMD EPYC).", "ωB97X-D3(BJ) relaxations and vibrations, and single points in four functionals, in PySCF, 2 runs (6 atoms): 3,505 to 4,459 s each on 16 vCPUs (AMD EPYC).", "ωB97X-D3(BJ) relaxations and vibrations, and single points in four functionals, in PySCF, 2 runs (10 atoms): 106 to 141 s each on 4 vCPUs (AMD EPYC).", "search for a reaction's path, with the learned potential OrbMol-v2 (16 atoms): 369 s on 16 vCPUs (AMD EPYC).", "ωB97X-D3(BJ) single points along a path, and a saddle search from its top, in PySCF (16 atoms): 3,472 s on 16 vCPUs (AMD EPYC).", "ωB97X-V single points along a path, in PySCF (16 atoms): 2,451 s on 32 vCPUs (AMD EPYC).", "ωB97X-D3(BJ) relaxation of a complex, its vibrations, and single points in four functionals, in PySCF, 2 runs (16 atoms): 2,077 to 4,039 s each on 16 vCPUs (AMD EPYC).", "CCSD(T) in a triple-zeta basis, and MP2 in that and a quadruple-zeta one, in PySCF, 2 runs (6 atoms): 1,602 to 4,475 s each on 16 vCPUs (AMD EPYC).", "CCSD(T) in a triple-zeta basis, and MP2 in that and a quadruple-zeta one, in PySCF (10 atoms): 158 s on 4 vCPUs (AMD EPYC).", "CCSD(T) in a triple-zeta basis, and MP2 in that and a quadruple-zeta one, in PySCF (10 atoms): 167 s on 8 vCPUs (AMD EPYC)."]}